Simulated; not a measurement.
{"material": "Cmc2₁ Rb₂Se₃(010) on F-43m AlAs(100)", "family": "junctions of semiconductors and insulators", "design": {"substrate": "AlAs", "film": "Rb2Se3", "fit": 1}, "method": "One abrupt interface between two stoichiometric slabs in vacuum, at 0 K, with the film strained to the substrate. Indices are on the axes of each space group's standard setting. Each crystal was relaxed beforehand in r²SCAN+rVV10 in VASP. The learned potential PET-MAD ranked its faces and endings, and with D3 chose the arrangement, and but for magnetic metals and some other magnets set the film's thinning and inner displacements and each slab's far face, which DFT holds as they are. r²SCAN+rVV10 in our DFT code (PAW, 480 eV, dipole correction) relaxed up to 6 Å on each side of the interface, and the same atoms of each slab alone, for up to three pairs of endings. The values are those of the pair with the highest work of separation less the cost of its two cuts, which is the potential's less what the bare slabs gain in DFT. Band edges are those of the unstrained bulk crystals in HSE06, plus any spin–orbit shift from r²SCAN in VASP, lined up by the atoms' potentials in each slab's middle, and followed to the interface along any field there.", "check_against_measurements": {"summary": "The valence offsets were compared with published measurements on 103 pairs, whatever face was measured, and the conduction offsets on 40, many of them derived from measured gaps. They were 0.91 and 0.93 eV off (root mean square). Half of the valence offsets were within 0.38 eV, but 19 missed by over 1 eV, and the worst by 3.9 eV. Sorted afterwards, those with a face that is said to be made neutral by a partly filled plane, or with a warning of a field, did no better than predicting no change, and those with a gap of over 6 eV were about 1.2 eV off. The work and the dipole are unchecked. About a fifth of the library was added after this comparison: most of its magnets, ordered alloys and semimetals, every crystal of over 24 atoms, and those with Pr, Nd or a noble gas.", "properties": {"valence offset": {"bar": "missed, with a mean error in a change of 0.92 eV, against a bar of 0.35 and 1.76 for predicting no change", "least_change_taken_as_resolved": "0.95 eV"}, "conduction offset": {"bar": "missed, with a mean error in a change of 0.70 eV, against a bar of 0.35 and 1.42 for predicting no change", "least_change_taken_as_resolved": "0.95 eV"}}}, "known_limit": "Our DFT code often warns that a k-mesh, which is shifted off Γ, lacks the crystal's symmetry. For 107 bulk crystals with that warning, the HSE06 gaps were within 0.1 eV of VASP's. Its effect on the slabs is untested.", "warnings": ["Nothing tests how far the two crystals would react in time, or whether this interface could be grown. Other faces, endings or oxygen contents can give very different values."], "caution": "Some of these results are doubtful; see the notes after them.", "substrate": {"formula": "AlAs", "space_group": "F-43m", "lattice_lengths_A": [5.667, 5.667, 5.667], "face": "(100)", "cells_in_the_ending": 2, "outer_planes_before_relaxing": "Al, As₂ at 1.4 Å, Al₂ at 2.8 Å", "on_the_relaxed_bare_face": "each element's outermost atom lies at a depth of 0.0 Å for As and 0.0 Å for Al", "hse06_gap_eV": 1.98, "r2scan_rvv10_gap_without_spin_orbit_coupling_eV": 1.76, "spin_orbit_coupling_included": true, "bare_ionisation_energy_eV": 5.67, "bare_electron_affinity_eV": 3.69}, "film": {"formula": "Rb2Se3", "space_group": "Cmc2_1", "lattice_lengths_A": [7.808, 10.818, 7.88], "face": "(010)", "cells_in_the_ending": 1, "outer_planes_before_relaxing": "Rb₂, Se₂ at 0.9 Å, Se at 1.5 Å, Se at 2.3 Å", "on_the_relaxed_bare_face": "each element's outermost atom lies at a depth of 0.0 Å for Rb and 0.7 Å for Se", "note": "The lattice lengths are the unstrained crystal's, and the bare levels the strained film's.", "hse06_gap_eV": 1.54, "r2scan_rvv10_gap_without_spin_orbit_coupling_eV": 0.94, "spin_orbit_coupling_included": true, "bare_ionisation_energy_eV": 3.68, "bare_electron_affinity_eV": 2.13}, "fit": "1 cell of Rb₂Se₃(010) on 4 of AlAs(100), with [001] along [01-1], in 64.2 Å² and 106 atoms; the film is strained by +2.6% and +1.7% in the plane and −1.4% along its normal", "values": {"valence_offset_eV": -0.2, "conduction_offset_eV": -0.64, "work_of_separation_J_per_m2": 0.8, "shortest_distance_across_A": 2.48, "interface_dipole_eV": -2.19, "alignment": "staggered (type II), with the lower conduction edge in Rb₂Se₃ and the higher valence edge in AlAs"}, "standard_errors": {}, "definitions": {"valence_offset_eV": "The film's valence edge less the substrate's.", "conduction_offset_eV": "The film's conduction edge less the substrate's.", "work_of_separation_J_per_m2": "The energy to part the interface into two relaxed slabs, with the film still strained.", "shortest_distance_across_A": "The shortest distance between an atom of the substrate and one of the film.", "interface_dipole_eV": "How far joining raises the film's levels against the substrate's, from where a common vacuum level puts them."}, "search": ["the learned potential PET-MAD, with D3's dispersion, relaxed 32 placings of 2 pairs of endings, and has a work of separation of 0.81 J/m² for this one", "AlAs(100) is made neutral by a partly filled outer plane, and ends, before relaxing and in 2 cells of its face, in Al, As₂ at 1.4 Å, Al₂ at 2.8 Å", "Rb₂Se₃ ends, before relaxing and in one cell of its face, in Rb₂, Se₂ at 0.9 Å, Se at 1.5 Å, Se at 2.3 Å"], "other_endings": ["in the same DFT with AlAs ending in As, Al₂ at 1.4 Å, As₂ at 2.8 Å, which ranks 0.75 J/m² behind: valence offset +0.69 eV, conduction offset +0.25 eV, dipole −2.30 eV and work of separation 0.36 J/m², with a bare ionisation energy of 6.67 eV for AlAs and Se–As nearest across (its joined cell's furthest atom, of Al, moved 0.70 Å; less sure, for states deep in a bare slab's gap)"], "bonding": "shortest distance across 2.48 Å (Se–Al, the film's atom first); contacts within 1.17 times their covalent radii and 0.7 Å of both atoms' shortest: Se–Al 3.1 per nm² at 2.48 Å, Rb–As 12.5 per nm² at 3.52–3.68 Å, Rb–Al 6.2 per nm² at 3.85–3.87 Å", "structure": {"cell_A": [[0.0, 8.015, 0.0], [-8.015, 0.0, 0.0], [0.0, 0.0, 57.6]], "symbols": "Al As As Al Al As As Al Al As As Al Al As As Al Al As As Al Al As As Al Al As As Al Al As As Al Al As As Al Al As As Al Al As As Al Al As As Al Al As As Al Al As As Al Rb Rb Se Se Se Se Se Se Rb Rb Rb Rb Se Se Se Se Se Se Rb Rb Rb Rb Se Se Se Se Se Se Rb Rb Rb Rb Se Se Se Se Se Se Rb Rb Rb Rb Se Se Se Se Se Se Rb Rb", "substrate_atoms": 56, "positions_from_the_learned_potential_A": [[-2.0, 6.01, 6.78], [-2.0, 3.73, 6.6], [-6.01, 4.29, 6.6], [-4.01, 4.01, 8.07], [-0.0, 4.0, 8.07], [-0.02, 6.01, 9.52], [-8.0, 2.0, 9.52], [-2.0, 6.01, 10.93], [-2.0, 2.0, 10.93], [-2.0, 4.01, 12.35], [-6.01, 4.01, 12.35], [-0.0, 0.0, 13.76], [0.0, 4.01, 13.76], [-0.0, 6.01, 15.18], [0.0, 2.0, 15.18], [-2.0, 6.01, 16.6], [-2.0, 2.0, 16.6], [-2.0, 4.01, 18.02], [-6.01, 4.01, 18.02], [-8.01, 0.03, 19.43], [-8.01, 3.95, 19.43], [-0.06, 6.0, 20.73], [-7.95, 1.99, 20.95], [-5.94, 2.11, 22.44], [-6.11, 6.18, 22.14], [-2.07, 4.04, 23.73], [-6.02, 4.47, 23.91], [-0.27, 5.66, 24.43], [-6.01, 2.01, 6.78], [-6.01, 7.74, 6.6], [-2.0, 0.29, 6.6], [-8.01, 8.01, 8.07], [-4.01, 8.01, 8.07], [-4.02, 2.0, 9.52], [-3.99, 6.01, 9.52], [-6.01, 2.0, 10.93], [-6.01, 6.01, 10.93], [-6.01, 0.0, 12.35], [-2.0, 0.0, 12.35], [-4.01, 4.01, 13.76], [-4.01, 0.0, 13.76], [-4.01, 2.0, 15.18], [-4.01, 6.01, 15.18], [-6.01, 2.0, 16.6], [-6.01, 6.01, 16.6], [-6.01, 0.0, 18.02], [-2.0, 0.0, 18.02], [-4.01, 3.97, 19.42], [-4.01, 0.06, 19.43], [-3.96, 2.03, 20.95], [-4.11, 6.02, 20.73], [-2.1, 5.84, 22.07], [-1.93, 1.92, 22.39], [-6.05, 8.01, 23.78], [-1.99, 7.6, 23.76], [-4.19, 6.41, 24.4], [-2.07, 4.34, 51.0], [-6.08, 7.06, 50.9], [-7.96, 1.82, 50.26], [-4.19, 1.81, 50.25], [-6.07, 3.19, 49.77], [-2.07, 7.2, 48.99], [-0.17, 5.83, 48.47], [-3.97, 5.83, 48.48], [-2.06, 2.77, 47.69], [-6.08, 0.58, 47.44], [-6.07, 4.55, 45.86], [-2.07, 6.82, 45.61], [-3.95, 1.81, 44.92], [-0.18, 1.82, 44.92], [-2.07, 3.2, 44.39], [-6.07, 7.21, 43.61], [-4.19, 5.82, 43.09], [-7.95, 5.82, 43.09], [-6.07, 2.81, 42.4], [-2.07, 0.54, 42.14], [-2.07, 4.55, 40.53], [-6.07, 6.82, 40.27], [-7.95, 1.81, 39.59], [-4.19, 1.82, 39.59], [-6.07, 3.2, 39.06], [-2.07, 7.21, 38.28], [-0.18, 5.82, 37.75], [-3.95, 5.82, 37.75], [-2.07, 2.81, 37.06], [-6.07, 0.54, 36.81], [-6.07, 4.55, 35.19], [-2.07, 6.82, 34.94], [-3.95, 1.81, 34.25], [-0.18, 1.82, 34.25], [-2.07, 3.2, 33.72], [-6.07, 7.21, 32.95], [-4.19, 5.82, 32.42], [-7.95, 5.82, 32.42], [-6.07, 2.81, 31.73], [-2.07, 0.54, 31.48], [-2.06, 4.51, 29.81], [-6.07, 6.89, 29.49], [-0.01, 1.81, 29.07], [-4.13, 1.83, 29.06], [-6.09, 3.05, 28.41], [-2.07, 7.17, 27.51], [-0.18, 5.82, 26.89], [-4.0, 5.95, 26.82], [-3.99, 2.08, 25.77], [-0.11, 1.82, 25.78]], "relaxed_positions_A": [[-2.0, 6.01, 6.78], [-2.0, 3.73, 6.6], [-6.01, 4.29, 6.6], [-4.01, 4.01, 8.07], [-0.0, 4.0, 8.07], [-0.02, 6.01, 9.52], [-8.0, 2.0, 9.52], [-2.0, 6.01, 10.93], [-2.0, 2.0, 10.93], [-2.0, 4.01, 12.35], [-6.01, 4.01, 12.35], [0.0, 0.0, 13.76], [0.0, 4.01, 13.76], [0.0, 6.01, 15.18], [0.0, 2.0, 15.18], [-2.0, 6.01, 16.6], [-2.0, 2.0, 16.6], [-2.0, 4.01, 18.02], [-6.01, 4.01, 18.02], [-8.01, 0.05, 19.44], [-8.01, 3.96, 19.43], [-0.0, 6.01, 20.72], [-8.01, 2.01, 20.99], [-6.02, 2.01, 22.49], [-6.04, 6.04, 22.13], [-2.04, 4.25, 23.79], [-6.03, 4.32, 23.9], [-0.08, 5.99, 24.41], [-6.01, 2.01, 6.78], [-6.01, 7.74, 6.6], [-2.0, 0.29, 6.6], [-8.01, 8.01, 8.07], [-4.01, 8.01, 8.07], [-4.02, 2.0, 9.52], [-3.99, 6.01, 9.52], [-6.01, 2.0, 10.93], [-6.01, 6.01, 10.93], [-6.01, 0.0, 12.35], [-2.0, 0.0, 12.35], [-4.01, 4.01, 13.76], [-4.01, 0.0, 13.76], [-4.01, 2.0, 15.18], [-4.01, 6.01, 15.18], [-6.01, 2.0, 16.6], [-6.01, 6.01, 16.6], [-6.01, 0.0, 18.02], [-2.0, 0.0, 18.02], [-4.01, 3.95, 19.43], [-4.01, 0.05, 19.44], [-4.02, 2.01, 20.99], [-4.05, 6.01, 20.72], [-2.03, 5.98, 22.06], [-2.01, 2.02, 22.43], [-6.04, 7.78, 23.85], [-2.02, 7.72, 23.78], [-4.0, 6.08, 24.4], [-2.07, 4.36, 51.0], [-6.07, 7.08, 50.89], [-7.96, 1.83, 50.25], [-4.18, 1.82, 50.25], [-6.07, 3.21, 49.77], [-2.07, 7.21, 48.99], [-0.16, 5.84, 48.47], [-3.97, 5.84, 48.47], [-2.06, 2.79, 47.69], [-6.07, 0.6, 47.43], [-6.07, 4.56, 45.85], [-2.06, 6.84, 45.6], [-3.94, 1.83, 44.91], [-0.18, 1.83, 44.91], [-2.06, 3.21, 44.39], [-6.07, 7.22, 43.61], [-4.19, 5.84, 43.08], [-7.95, 5.84, 43.08], [-6.07, 2.83, 42.39], [-2.06, 0.56, 42.14], [-2.06, 4.56, 40.52], [-6.07, 6.84, 40.27], [-7.95, 1.83, 39.58], [-4.19, 1.83, 39.58], [-6.07, 3.21, 39.05], [-2.06, 7.22, 38.27], [-0.18, 5.84, 37.75], [-3.94, 5.84, 37.75], [-2.06, 2.83, 37.06], [-6.07, 0.56, 36.8], [-6.07, 4.56, 35.19], [-2.06, 6.84, 34.93], [-3.94, 1.83, 34.25], [-0.18, 1.83, 34.24], [-2.06, 3.21, 33.72], [-6.07, 7.22, 32.94], [-4.19, 5.84, 32.41], [-7.95, 5.84, 32.41], [-6.07, 2.83, 31.72], [-2.06, 0.56, 31.47], [-2.05, 4.53, 29.78], [-6.06, 6.91, 29.5], [0.02, 1.82, 29.06], [-4.14, 1.83, 29.06], [-6.07, 3.06, 28.41], [-2.04, 7.18, 27.51], [-0.14, 5.89, 26.88], [-3.95, 5.9, 26.87], [-3.98, 1.99, 25.76], [-0.07, 1.9, 25.76]], "largest_force_eV_per_A": 0.03}, "notes_on_the_results": {"warnings": ["AlAs's bare levels, and so the dipole, are those of its partly filled plane, and may be far from a real surface's. So may the line-up, where the crystals hardly bond.", "The joined cell has rearranged, moving an atom of Al in AlAs by 2.1 Å and an atom of Rb in Rb₂Se₃ by 2.4 Å, and another search could end elsewhere.", "Alone, the slab of AlAs has rearranged, moving an atom of Al by 1.3 Å. Its bare levels are that slab's, and the work is measured against it."]}, "run_times": ["structure search with the learned potential PET-MAD and D3 (106 atoms): 346 s on 16 vCPUs (AMD EPYC).", "r²SCAN+rVV10 potentials and edges of a bulk crystal in our DFT code, 2 runs (2 to 10 atoms): 4 to 10 s each on 16 vCPUs (AMD EPYC).", "HSE06 band edges of a bulk crystal in our DFT code, 2 runs (2 to 10 atoms): 6 to 28 s each on 16 vCPUs (AMD EPYC).", "r²SCAN+rVV10 relaxation of a slab in our DFT code, 5 runs (50 to 106 atoms): 37 to 422 s each on 16 vCPUs (Intel Xeon).", "r²SCAN+rVV10 single point of a slab in our DFT code, 5 runs (50 to 106 atoms): 39 to 349 s each on 16 vCPUs (AMD EPYC, Intel Xeon)."]}